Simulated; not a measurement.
{"property": "nucleation of a metal on a surface: a small cluster, flat against heaped", "metal": "Sb", "atoms": 2, "substrate": "bare TiN(111), ending in Ti", "series": ["Sb clusters on bare TiN(111), ending in Ti, by the number of atoms", "Clusters of 2 atoms on bare TiN(111), ending in Ti, by the metal", "Clusters of 2 Sb atoms, by the substrate"], "slab": "The slab was cut from the bulk crystal, with 7 atomic layers, of which 4 are Ti. The lowest 3 are held at the bulk's places. A held layer of O covers its back. Its cell has 96 atoms. This slab's lowest state is magnetic in r²SCAN+rVV10, and more weakly so in RPBE, which wasn't checked against a measurement.", "method": "Plane-wave PAW DFT, with a dipole correction, a 3×3 k-mesh and 0.15 eV of Gaussian smearing, from which the energies are extrapolated to none. PBEsol (cutoff 510 eV) chose the structures. r²SCAN+rVV10 (570 eV) and RPBE (510 eV) relaxed those again wherever they give a value, with no wider search. All are on r²SCAN+rVV10's lattice. In the DFT code each final energy had a search for lower electronic states with collinear spins, which doesn't try every magnetic order. There is no spin–orbit, zero-point or thermal term, and no vibrations were calculated. The free atom is in each method's lowest state, which needn't be the real atom's.", "search": "The learned potentials PET-MAD-S v1.6.0 and PET-OMat-S v1.0.0 (with D3) and a third one relaxed 350 random, grown and altered starts, and any that split or came within 4.3 Å of its periodic image was dropped. PBEsol at 450 eV on a 2×2 k-mesh shifted off Γ began to relax 9 of their low structures, and went on with 4, of which 1 had the full settings. A potential also chose some of the relaxations' steps, but every structure here ends on DFT's own forces (at most 0.06 eV/Å, or 0.08 in the other relaxed methods).", "definitions": "A cluster is heaped if an atom sits on top of others, or stands over 1.2 Å above one and clearly further from the slab, so an upright one counts. Any other is called flat, and can be tilted, puckered or even three-dimensional. Either may be a saddle. One under which a bond of the slab has parted counts apart, as reacted. Reactions, alloying and defects weren't searched for. But for their difference, the energies are of the lower of flat and heaped, and a positive binding is a gain.", "known_errors": "This method missed our own marks against measurements. In r²SCAN+rVV10, dimers' binding on metals had a median error of 47% (0.09 eV; always guessing the measured median gives 34%), too strong in 6 of 14, with the right sign in 10 of 11 changes over 0.1 eV. Lone atoms' binding, nearly all on metals, had a median error of 26% (0.53 eV; always guessing the measured median gives 15%), too strong in 21 of 26, with the right sign in 48 of 62 changes over 0.1 eV. Whether the flat cluster of six is the lower gave the observed wetting in 50 of 59 pairs, and wrongly said 'wets' in 9 and 'does not wet' in 0, while guessing that metals alone are wetted gets 50. No nitride, silica or passivated face was among these. A search of twice the effort from another seed, on 25 random pairs of this sort, ended over 0.1 eV lower for 8 of 129 structures and as much higher for 1 (by at most 1.2 eV, or 11% of that one's binding against free atoms). It found 6 forms that the first hadn't, and missed 3. With a denser mesh (and a metal one layer thicker) or a wider sheet, the binding per atom of 12 clusters of four against free atoms moved by at most 0.09 eV (2%). Heaped less flat moved by at most 0.11 eV (10% of its mean size), but for one case whose new search missed the lowest heap, by 2.0 eV.", "doubts": ["Some of these results are doubtful; see the notes after them."], "energies_eV": {"binding per atom, against lone adatoms": {"PBEsol": 0.03, "r²SCAN+rVV10": 0.01, "RPBE": 0.0}, "binding of the last atom, against a lone adatom": {"PBEsol": 0.07, "r²SCAN+rVV10": 0.01, "RPBE": 0.0}, "binding per atom, against free atoms": {"PBEsol": 5.07, "r²SCAN+rVV10": 4.83, "RPBE": 4.16}}, "agreement_on_the_sign": {"binding per atom, against lone adatoms": "too close to tell, as a value is within 0.04 eV of zero"}, "forms_not_found": {"heaped": "Of the heaped structures that PBEsol followed, 2 became flat."}, "structures_in_PBEsol": {"surface_cell_ang": [[10.35, 0.0], [-5.17, 8.96]], "flat": {"shape": "a line", "raised_atoms": 0, "distances_between_neighbours_ang": [3.35], "each_atom's_nearest_in_the_slab_ang": ["Ti 2.78, Ti 2.79, Ti 2.79", "Ti 2.79, Ti 2.79, Ti 2.80"], "heights_over_the_clean_slab's_highest_atom_but_H_ang": [2.17, 2.18], "largest_move_of_a_slab_atom_but_H_ang": 0.07, "bader_charge_e": -1.59, "atoms'_Hirshfeld_moments_muB": [0.0, 0.0], "moment_of_the_cell_muB": 3.2, "work_function_eV": 4.88, "binding_within_the_cluster_lifted_off_and_frozen_eV": 1.46, "binding_of_that_frozen_cluster_to_the_slab_eV": 8.69, "distance_to_its_periodic_image_ang": 7.0, "atoms_from_its_middle_ang": ["Sb -0.83 -1.45 0.00", "Sb 0.83 1.45 0.00"], "nearest_slab_atoms_ang": ["Ti 0.00 -0.01 -2.22", "Ti 0.00 -2.99 -2.18", "Ti -2.58 -1.50 -2.18", "Ti 0.01 2.96 -2.20", "Ti 2.56 1.49 -2.20", "N 0.87 1.50 -3.33"]}}, "lone_adatom": {"binding_against_the_free_atom_eV": {"PBEsol": 5.04, "r²SCAN+rVV10": 4.82, "RPBE": 4.16}, "in_PBEsol": {"each_atom's_nearest_in_the_slab_ang": ["Ti 2.77, Ti 2.77, Ti 2.77"], "heights_over_the_clean_slab's_highest_atom_but_H_ang": [2.16], "largest_move_of_a_slab_atom_but_H_ang": 0.03, "bader_charge_e": -0.93, "atoms'_Hirshfeld_moments_muB": [0.0], "moment_of_the_cell_muB": 4.7, "work_function_eV": 4.78}}, "free_atom's_unpaired_electrons": {"PBEsol": 3.0, "r²SCAN+rVV10": 3.0, "RPBE": 3.0}, "clean_slab_in_PBEsol": {"work_function_eV": 4.6}, "notes_on_the_results": {"doubts": ["The program questioned the state or energy of the lone adatom in RPBE (unconfirmed_state).", "The clean slab is magnetic in PBEsol, r²SCAN+rVV10 and RPBE, which may be an artefact, and the energies there include whatever of that magnetism the metal quenches."]}, "run_times": ["relaxations with a learned potential, and not DFT, 5 runs (97 to 98 atoms): 1 to 10 s each on one shared H100.", "search for a cluster's structures on the learned potential PET-MAD-S v1.6.0, 2 runs (97 to 98 atoms): 96 to 365 s each on 8 vCPUs (AMD EPYC, Intel Xeon).", "search for a cluster's structures on the learned potential PET-OMat-S v1.0.0, 2 runs (97 to 98 atoms): 103 to 493 s each on 8 vCPUs (AMD EPYC, Intel Xeon).", "PBEsol points of a first look at a cluster, in the DFT code, 3 runs (97 to 98 atoms): 73 to 229 s each on 16 vCPUs (AMD EPYC, AMD EPYC 9755).", "PBEsol points of a first look at a cluster (first steps chosen on PET-MAD-S v1.6.0, corrected to them), in the DFT code, 3 runs (97 to 98 atoms): 102 to 236 s each on 16 vCPUs (AMD EPYC, Intel Xeon).", "PBEsol points of a first look at a cluster (first steps chosen on PET-OMat-S v1.0.0, corrected to them), in the DFT code, 10 runs (97 to 98 atoms): 136 to 265 s each on 16 vCPUs (AMD EPYC, AMD EPYC 9755, Intel Xeon, Intel Xeon 6975P-C).", "PBEsol points that relax a cluster (first steps chosen on PET-OMat-S v1.0.0, corrected to them), in the DFT code, 3 runs (97 to 98 atoms): 113 to 1,277 s each on 16 vCPUs (AMD EPYC, Intel Xeon).", "PBEsol points that relax a cluster, with the search for lower states (first steps chosen on PET-OMat-S v1.0.0, corrected to them), in the DFT code (98 atoms): 1,331 s on 32 vCPUs (Intel Xeon).", "r²SCAN+rVV10 points that relax a cluster, with the search for lower states (first steps chosen on PET-OMat-S v1.0.0, corrected to them), in the DFT code (98 atoms): 1,185 s on 32 vCPUs (Intel Xeon).", "RPBE points that relax a cluster, with the search for lower states (first steps chosen on PET-OMat-S v1.0.0, corrected to them), in the DFT code (98 atoms): 692 s on 32 vCPUs (AMD EPYC 9755).", "PBEsol single points of a cluster lifted off its slab, with the search for lower states, in the DFT code (2 atoms): 11 s on 8 vCPUs (AMD EPYC 9755).", "r²SCAN+rVV10 relaxation of a clean slab (96 atoms): 1,530 s on 16 vCPUs (AMD EPYC).", "PBEsol relaxation of a clean slab, 2 runs (96 atoms): 63 to 603 s each on 16 vCPUs (AMD EPYC).", "test of whether clusters break a slab's bonds, on the learned potential PET-MAD-S v1.6.0 (100 atoms): 148 s on 4 vCPUs (Intel Xeon).", "test of whether clusters break a slab's bonds, on the learned potential PET-OMat-S v1.0.0 (100 atoms): 85 s on 4 vCPUs (Intel Xeon).", "drawing of a cluster's random starts, 14 runs (97 to 102 atoms): 2 to 4 s each on 4 vCPUs (AMD EPYC, Intel Xeon).", "PBEsol points that relax a cluster, in the DFT code (97 atoms): 110 s on 16 vCPUs (Intel Xeon).", "PBEsol points that relax a cluster, with the search for lower states, in the DFT code (97 atoms): 951 s on 32 vCPUs (AMD EPYC 9755).", "PBEsol points that relax a cluster, with the search for lower states (first steps chosen on PET-MAD-S v1.6.0, corrected to them), in the DFT code (97 atoms): 1,024 s on 32 vCPUs (AMD EPYC 9755).", "r²SCAN+rVV10 points that relax a cluster, with the search for lower states, in the DFT code (97 atoms): 2,393 s on 32 vCPUs (AMD EPYC 9755).", "RPBE relaxation of a clean slab, 2 runs (96 atoms): 60 to 536 s each on 16 vCPUs (AMD EPYC).", "RPBE points that relax a cluster, with the search for lower states, in the DFT code (97 atoms): 806 s on 32 vCPUs (Intel Xeon).", "PBEsol single point of a clean slab, with the search for lower states, in the DFT code (96 atoms): 667 s on 16 vCPUs (AMD EPYC).", "PBEsol states of a free atom in the DFT code (1 atoms): 46 s on 8 vCPUs (Intel Xeon).", "r²SCAN+rVV10 single point of a clean slab, with the search for lower states, in the DFT code (96 atoms): 1,490 s on 16 vCPUs (AMD EPYC).", "r²SCAN+rVV10 states of a free atom in the DFT code (1 atoms): 58 s on 8 vCPUs (AMD EPYC).", "RPBE single point of a clean slab, with the search for lower states, in the DFT code (96 atoms): 552 s on 16 vCPUs (AMD EPYC).", "RPBE states of a free atom in the DFT code (1 atoms): 24 s on 8 vCPUs (Intel Xeon)."]}